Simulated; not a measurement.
{"material": "P6₃mc CdS(10-10) on Pm-3m KMgF₃(100)", "family": "junctions of semiconductors and insulators", "design": {"substrate": "KMgF3", "film": "CdS", "fit": 1}, "method": "One abrupt interface between two stoichiometric slabs in vacuum, at 0 K, with the film strained to the substrate. Indices are on the axes of each space group's standard setting. Each crystal was relaxed beforehand in r²SCAN+rVV10 in VASP. The learned potential PET-MAD ranked its faces and endings, and with D3 chose the arrangement, and but for magnetic metals and some other magnets set the film's thinning and inner displacements and each slab's far face, which DFT holds as they are. r²SCAN+rVV10 in our DFT code (PAW, 480 eV, dipole correction) relaxed up to 6 Å on each side of the interface, and the same atoms of each slab alone, for up to three pairs of endings. The values are those of the pair with the highest work of separation less the cost of its two cuts, which is the potential's less what the bare slabs gain in DFT. Band edges are those of the unstrained bulk crystals in HSE06, plus any spin–orbit shift from r²SCAN in VASP, lined up by the atoms' potentials in each slab's middle, and followed to the interface along any field there.", "check_against_measurements": {"summary": "The valence offsets were compared with published measurements on 103 pairs, whatever face was measured, and the conduction offsets on 40, many of them derived from measured gaps. They were 0.91 and 0.93 eV off (root mean square). Half of the valence offsets were within 0.38 eV, but 19 missed by over 1 eV, and the worst by 3.9 eV. Sorted afterwards, those with a face that is said to be made neutral by a partly filled plane, or with a warning of a field, did no better than predicting no change, and those with a gap of over 6 eV were about 1.2 eV off. The work and the dipole are unchecked. About a fifth of the library was added after this comparison: most of its magnets, ordered alloys and semimetals, every crystal of over 24 atoms, and those with Pr, Nd or a noble gas.", "properties": {"valence offset": {"bar": "missed, with a mean error in a change of 0.92 eV, against a bar of 0.35 and 1.76 for predicting no change", "least_change_taken_as_resolved": "0.95 eV"}, "conduction offset": {"bar": "missed, with a mean error in a change of 0.70 eV, against a bar of 0.35 and 1.42 for predicting no change", "least_change_taken_as_resolved": "0.95 eV"}}}, "warnings": ["Nothing tests how far the two crystals would react in time, or whether this interface could be grown. Other faces, endings or oxygen contents can give very different values."], "substrate": {"formula": "KMgF3", "space_group": "Pm-3m", "lattice_lengths_A": [3.95, 3.95, 3.95], "face": "(100)", "cells_in_the_ending": 1, "outer_planes_before_relaxing": "MgF₂, KF at 2.0 Å", "on_the_relaxed_bare_face": "each element's outermost atom lies at a depth of 0.0 Å for F, 0.1 Å for Mg and 2.0 Å for K", "hse06_gap_eV": 9.8, "r2scan_rvv10_gap_without_spin_orbit_coupling_eV": 8.41, "spin_orbit_coupling_included": false, "bare_ionisation_energy_eV": 9.41, "bare_electron_affinity_eV": -0.39}, "film": {"formula": "CdS", "space_group": "P6_3mc", "lattice_lengths_A": [4.149, 4.149, 6.761], "face": "(10-10)", "cells_in_the_ending": 1, "outer_planes_before_relaxing": "CdS, CdS at 1.2 Å", "on_the_relaxed_bare_face": "each element's outermost atom lies at a depth of 0.0 Å for S and 0.9 Å for Cd", "note": "The lattice lengths are the unstrained crystal's, and the bare levels the strained film's.", "hse06_gap_eV": 2.19, "r2scan_rvv10_gap_without_spin_orbit_coupling_eV": 1.59, "spin_orbit_coupling_included": true, "bare_ionisation_energy_eV": 6.76, "bare_electron_affinity_eV": 4.56}, "fit": "3 cells of CdS(10-10) on 5 of KMgF₃(100), with [1-210] along [010], in 78.0 Å² and 197 atoms; the film is strained by −2.6% and −4.8% in the plane and +4.5% along its normal", "values": {"valence_offset_eV": 3.33, "conduction_offset_eV": -4.27, "work_of_separation_J_per_m2": 0.39, "shortest_distance_across_A": 2.32, "interface_dipole_eV": 0.68, "alignment": "straddling (type I), with the lower conduction edge in CdS and the higher valence edge in CdS"}, "standard_errors": {}, "definitions": {"valence_offset_eV": "The film's valence edge less the substrate's.", "conduction_offset_eV": "The film's conduction edge less the substrate's.", "work_of_separation_J_per_m2": "The energy to part the interface into two relaxed slabs, with the film still strained.", "shortest_distance_across_A": "The shortest distance between an atom of the substrate and one of the film.", "interface_dipole_eV": "How far joining raises the film's levels against the substrate's, from where a common vacuum level puts them."}, "search": ["the learned potential PET-MAD, with D3's dispersion, relaxed 32 placings of 2 pairs of endings, and has a work of separation of 0.43 J/m² for this one", "KMgF₃ ends, before relaxing and in one cell of its face, in MgF₂, KF at 2.0 Å", "CdS ends, before relaxing and in one cell of its face, in CdS, CdS at 1.2 Å"], "other_endings": ["in the same DFT with KMgF₃ ending in KF, MgF₂ at 2.0 Å, which ranks 0.11 J/m² behind: valence offset +3.24 eV, conduction offset −4.36 eV, dipole +1.90 eV and work of separation 0.28 J/m², with a bare ionisation energy of 8.10 eV for KMgF₃ and Cd–F nearest across (its joined cell's furthest atom, of Cd, moved 0.86 Å)"], "bonding": "shortest distance across 2.32 Å (Cd–F, the film's atom first); contacts within 1.17 times their covalent radii and 0.7 Å of both atoms' shortest: Cd–F 1.3 per nm² at 2.32 Å, S–Mg 3.8 per nm² at 2.58–2.74 Å", "structure": {"cell_A": [[3.95, 0.0, 0.0], [0.0, 19.75, 0.0], [0.0, 0.0, 56.0]], "symbols": "K F Mg F F K F Mg F F K F Mg F F K F Mg F F K F Mg F F K F Mg F F K F Mg F F K F Mg F F K F Mg F F K F Mg F F K F Mg F F K F Mg F F K F Mg F F K F Mg F F K F Mg F F K F Mg F F K F Mg F F K F Mg F F K F Mg F F K F Mg F F K F Mg F F K F Mg F F K F Mg F F K F Mg F F K F Mg F F Cd S Cd S Cd S Cd S Cd S Cd S Cd S Cd S Cd S Cd S Cd S Cd S Cd S Cd S Cd S Cd S Cd S Cd S Cd S Cd S Cd S Cd S Cd S Cd S Cd S Cd S Cd S Cd S Cd S Cd S Cd S Cd S Cd S Cd S Cd S Cd S", "substrate_atoms": 125, "positions_from_the_learned_potential_A": [[3.95, 19.75, 7.68], [1.97, 1.98, 7.6], [1.97, 1.97, 9.58], [3.95, 1.97, 9.6], [1.97, 19.75, 9.6], [3.95, 19.75, 11.59], [1.97, 1.97, 11.57], [1.98, 1.98, 13.56], [0.0, 1.98, 13.56], [1.98, 0.0, 13.56], [0.0, 0.0, 15.54], [1.98, 1.98, 15.54], [1.98, 1.98, 17.51], [0.0, 1.98, 17.51], [1.98, 0.0, 17.51], [0.0, 0.0, 19.49], [1.98, 1.98, 19.49], [1.98, 1.99, 21.49], [0.0, 1.97, 21.5], [1.98, 0.01, 21.5], [3.95, 0.03, 23.47], [1.98, 2.1, 23.52], [1.99, 1.91, 25.53], [0.01, 2.02, 25.49], [1.97, 19.7, 25.24], [3.95, 3.95, 7.68], [1.97, 5.93, 7.6], [1.97, 5.92, 9.58], [3.95, 5.92, 9.6], [1.97, 3.95, 9.6], [3.95, 3.95, 11.59], [1.97, 5.92, 11.57], [1.98, 5.92, 13.56], [0.0, 5.92, 13.56], [1.98, 3.95, 13.56], [0.0, 3.95, 15.54], [1.98, 5.92, 15.54], [1.98, 5.92, 17.51], [0.0, 5.92, 17.51], [1.98, 3.95, 17.51], [0.0, 3.95, 19.49], [1.98, 5.92, 19.49], [1.98, 5.91, 21.47], [0.0, 5.93, 21.47], [1.97, 3.94, 21.43], [0.01, 3.94, 23.54], [1.98, 5.77, 23.46], [1.99, 6.05, 25.42], [0.01, 5.92, 25.42], [1.99, 4.02, 26.02], [3.95, 7.9, 7.68], [1.97, 9.88, 7.6], [1.97, 9.87, 9.58], [3.95, 9.87, 9.6], [1.97, 7.9, 9.6], [3.95, 7.9, 11.59], [1.97, 9.87, 11.57], [1.98, 9.88, 13.56], [0.0, 9.88, 13.56], [1.98, 7.9, 13.56], [0.0, 7.9, 15.54], [1.98, 9.88, 15.54], [1.98, 9.88, 17.51], [0.0, 9.88, 17.51], [1.98, 7.9, 17.51], [0.0, 7.9, 19.49], [1.98, 9.88, 19.49], [1.98, 9.9, 21.45], [0.0, 9.87, 21.46], [1.98, 7.9, 21.51], [0.01, 7.88, 23.39], [1.98, 10.07, 23.42], [1.99, 9.82, 25.33], [0.01, 9.84, 25.47], [1.98, 7.94, 25.02], [3.95, 11.85, 7.68], [1.97, 13.83, 7.6], [1.97, 13.82, 9.58], [3.95, 13.82, 9.6], [1.97, 11.85, 9.6], [3.95, 11.85, 11.59], [1.97, 13.82, 11.57], [1.98, 13.82, 13.56], [0.0, 13.82, 13.56], [1.98, 11.85, 13.56], [0.0, 11.85, 15.54], [1.98, 13.82, 15.54], [1.98, 13.82, 17.51], [0.0, 13.82, 17.51], [1.98, 11.85, 17.51], [0.0, 11.85, 19.49], [1.98, 13.82, 19.49], [1.98, 13.82, 21.48], [0.0, 13.83, 21.49], [1.98, 11.86, 21.42], [0.01, 11.88, 23.5], [1.98, 13.72, 23.5], [1.98, 13.86, 25.52], [0.01, 13.74, 25.42], [1.99, 11.71, 25.91], [3.95, 15.8, 7.68], [1.97, 17.77, 7.6], [1.97, 17.77, 9.58], [3.95, 17.77, 9.6], [1.97, 15.8, 9.6], [3.95, 15.8, 11.59], [1.97, 17.77, 11.57], [1.98, 17.77, 13.56], [0.0, 17.77, 13.56], [1.98, 15.8, 13.56], [0.0, 15.8, 15.54], [1.98, 17.77, 15.54], [1.98, 17.77, 17.51], [0.0, 17.77, 17.51], [1.98, 15.8, 17.51], [0.0, 15.8, 19.49], [1.98, 17.77, 19.49], [1.98, 17.77, 21.44], [0.0, 17.78, 21.44], [1.98, 15.78, 21.48], [0.0, 15.75, 23.5], [1.97, 17.74, 23.39], [1.97, 17.76, 25.29], [3.94, 17.78, 25.55], [1.97, 15.83, 25.37], [2.04, 1.92, 47.53], [2.05, 17.31, 48.4], [0.07, 17.9, 46.98], [0.07, 0.69, 46.72], [0.07, 1.49, 44.32], [0.07, 17.16, 44.5], [2.04, 17.86, 43.09], [2.04, 0.64, 43.05], [2.04, 1.4, 40.64], [2.04, 17.1, 40.69], [0.07, 17.86, 39.34], [0.07, 0.64, 39.29], [0.07, 1.4, 36.89], [0.07, 17.1, 36.94], [2.04, 17.86, 35.58], [2.04, 0.64, 35.54], [2.04, 1.4, 33.13], [2.04, 17.1, 33.18], [0.07, 17.87, 31.89], [0.07, 0.63, 31.8], [0.07, 1.55, 29.46], [0.1, 17.18, 29.46], [2.08, 18.45, 28.74], [2.05, 0.99, 28.05], [2.04, 15.08, 47.53], [2.05, 10.73, 48.4], [0.07, 11.32, 46.98], [0.07, 13.86, 46.72], [0.07, 14.65, 44.32], [0.07, 10.58, 44.5], [2.04, 11.28, 43.09], [2.04, 13.81, 43.05], [2.04, 14.57, 40.64], [2.04, 10.52, 40.69], [0.07, 11.28, 39.34], [0.07, 13.81, 39.29], [0.07, 14.57, 36.89], [0.07, 10.52, 36.94], [2.04, 11.28, 35.58], [2.04, 13.81, 35.54], [2.04, 14.57, 33.13], [2.04, 10.52, 33.18], [0.07, 11.2, 31.76], [0.06, 13.77, 31.81], [0.04, 14.59, 29.45], [0.06, 10.47, 29.31], [2.03, 11.64, 28.29], [2.02, 14.08, 28.08], [2.04, 8.5, 47.53], [2.05, 4.15, 48.4], [0.07, 4.73, 46.98], [0.07, 7.27, 46.72], [0.07, 8.07, 44.32], [0.07, 4.0, 44.5], [2.04, 4.69, 43.09], [2.04, 7.22, 43.05], [2.04, 7.99, 40.64], [2.04, 3.93, 40.69], [0.07, 4.69, 39.34], [0.07, 7.22, 39.29], [0.07, 7.99, 36.89], [0.07, 3.93, 36.94], [2.04, 4.69, 35.58], [2.04, 7.22, 35.54], [2.04, 7.99, 33.13], [2.04, 3.93, 33.18], [0.07, 4.84, 31.93], [0.07, 7.33, 31.72], [0.04, 7.86, 29.2], [0.06, 4.03, 29.54], [2.04, 4.7, 28.22], [2.02, 7.16, 27.89]], "relaxed_positions_A": [[3.95, 19.75, 7.68], [1.97, 1.98, 7.6], [1.97, 1.97, 9.58], [3.95, 1.97, 9.6], [1.97, 19.75, 9.6], [3.95, 19.75, 11.59], [1.97, 1.97, 11.57], [1.98, 1.98, 13.56], [0.0, 1.98, 13.56], [1.98, 0.0, 13.56], [0.0, 0.0, 15.54], [1.98, 1.98, 15.54], [1.98, 1.98, 17.51], [0.0, 1.98, 17.51], [1.98, 0.0, 17.51], [0.0, 0.0, 19.49], [1.98, 1.98, 19.49], [1.98, 1.99, 21.49], [0.0, 1.98, 21.5], [1.98, 0.01, 21.5], [3.95, 0.03, 23.47], [1.98, 2.11, 23.52], [1.99, 1.92, 25.52], [0.01, 2.03, 25.48], [1.97, 19.71, 25.24], [3.95, 3.95, 7.68], [1.97, 5.93, 7.6], [1.97, 5.92, 9.58], [3.95, 5.92, 9.6], [1.97, 3.95, 9.6], [3.95, 3.95, 11.59], [1.97, 5.92, 11.57], [1.98, 5.92, 13.56], [0.0, 5.92, 13.56], [1.98, 3.95, 13.56], [0.0, 3.95, 15.54], [1.98, 5.92, 15.54], [1.98, 5.92, 17.51], [0.0, 5.92, 17.51], [1.98, 3.95, 17.51], [0.0, 3.95, 19.49], [1.98, 5.92, 19.49], [1.98, 5.9, 21.47], [0.0, 5.93, 21.47], [1.98, 3.94, 21.43], [0.01, 3.94, 23.52], [1.98, 5.75, 23.46], [1.98, 6.04, 25.4], [0.01, 5.91, 25.42], [1.99, 4.02, 26.02], [3.95, 7.9, 7.68], [1.97, 9.88, 7.6], [1.97, 9.87, 9.58], [3.95, 9.87, 9.6], [1.97, 7.9, 9.6], [3.95, 7.9, 11.59], [1.97, 9.87, 11.57], [1.98, 9.88, 13.56], [0.0, 9.88, 13.56], [1.98, 7.9, 13.56], [0.0, 7.9, 15.54], [1.98, 9.88, 15.54], [1.98, 9.88, 17.51], [0.0, 9.88, 17.51], [1.98, 7.9, 17.51], [0.0, 7.9, 19.49], [1.98, 9.88, 19.49], [1.98, 9.9, 21.45], [0.0, 9.87, 21.46], [1.98, 7.9, 21.51], [0.0, 7.88, 23.38], [1.98, 10.07, 23.42], [1.98, 9.81, 25.34], [0.01, 9.84, 25.49], [1.98, 7.93, 25.02], [3.95, 11.85, 7.68], [1.97, 13.83, 7.6], [1.97, 13.82, 9.58], [3.95, 13.82, 9.6], [1.97, 11.85, 9.6], [3.95, 11.85, 11.59], [1.97, 13.82, 11.57], [1.98, 13.82, 13.56], [0.0, 13.82, 13.56], [1.98, 11.85, 13.56], [0.0, 11.85, 15.54], [1.98, 13.82, 15.54], [1.98, 13.82, 17.51], [0.0, 13.82, 17.51], [1.98, 11.85, 17.51], [0.0, 11.85, 19.49], [1.98, 13.82, 19.49], [1.98, 13.82, 21.48], [0.0, 13.82, 21.5], [1.98, 11.86, 21.42], [0.01, 11.87, 23.49], [1.98, 13.72, 23.5], [1.98, 13.86, 25.51], [0.01, 13.73, 25.41], [1.98, 11.71, 25.91], [3.95, 15.8, 7.68], [1.97, 17.77, 7.6], [1.97, 17.77, 9.58], [3.95, 17.77, 9.6], [1.97, 15.8, 9.6], [3.95, 15.8, 11.59], [1.97, 17.77, 11.57], [1.98, 17.77, 13.56], [0.0, 17.77, 13.56], [1.98, 15.8, 13.56], [0.0, 15.8, 15.54], [1.98, 17.77, 15.54], [1.98, 17.77, 17.51], [0.0, 17.77, 17.51], [1.98, 15.8, 17.51], [0.0, 15.8, 19.49], [1.98, 17.77, 19.49], [1.98, 17.77, 21.44], [0.0, 17.78, 21.45], [1.98, 15.78, 21.48], [0.0, 15.75, 23.49], [1.97, 17.73, 23.39], [1.97, 17.76, 25.29], [3.94, 17.79, 25.58], [1.97, 15.83, 25.36], [2.04, 1.93, 47.55], [2.04, 17.33, 48.41], [0.07, 17.92, 47.0], [0.06, 0.71, 46.74], [0.06, 1.5, 44.33], [0.06, 17.18, 44.52], [2.04, 17.88, 43.11], [2.04, 0.66, 43.06], [2.04, 1.42, 40.66], [2.04, 17.12, 40.71], [0.06, 17.88, 39.35], [0.06, 0.66, 39.31], [0.06, 1.42, 36.9], [0.06, 17.12, 36.95], [2.04, 17.88, 35.6], [2.04, 0.66, 35.55], [2.04, 1.42, 33.15], [2.04, 17.12, 33.2], [0.06, 17.9, 31.91], [0.06, 0.65, 31.82], [0.06, 1.55, 29.47], [0.1, 17.17, 29.49], [2.08, 18.42, 28.72], [2.03, 0.98, 28.06], [2.04, 15.1, 47.55], [2.04, 10.74, 48.41], [0.07, 11.33, 47.0], [0.06, 13.87, 46.74], [0.06, 14.67, 44.33], [0.06, 10.6, 44.52], [2.04, 11.29, 43.11], [2.04, 13.82, 43.06], [2.04, 14.59, 40.66], [2.04, 10.53, 40.71], [0.06, 11.29, 39.35], [0.06, 13.82, 39.31], [0.06, 14.59, 36.9], [0.06, 10.53, 36.95], [2.04, 11.29, 35.6], [2.04, 13.82, 35.55], [2.04, 14.59, 33.15], [2.04, 10.53, 33.2], [0.06, 11.22, 31.77], [0.06, 13.78, 31.82], [0.05, 14.6, 29.45], [0.06, 10.48, 29.33], [2.03, 11.63, 28.29], [2.02, 14.07, 28.09], [2.04, 8.52, 47.55], [2.04, 4.16, 48.41], [0.07, 4.75, 47.0], [0.06, 7.29, 46.74], [0.06, 8.09, 44.33], [0.06, 4.01, 44.52], [2.04, 4.71, 43.11], [2.04, 7.24, 43.06], [2.04, 8.0, 40.66], [2.04, 3.95, 40.71], [0.06, 4.71, 39.35], [0.06, 7.24, 39.31], [0.06, 8.0, 36.9], [0.06, 3.95, 36.95], [2.04, 4.71, 35.6], [2.04, 7.24, 35.55], [2.04, 8.0, 33.15], [2.04, 3.95, 33.2], [0.06, 4.85, 31.93], [0.06, 7.34, 31.74], [0.05, 7.88, 29.22], [0.06, 4.02, 29.55], [2.04, 4.73, 28.23], [2.02, 7.18, 27.89]], "largest_force_eV_per_A": 0.034}, "run_times": ["structure search with the learned potential PET-MAD and D3 (197 atoms): 428 s on 16 vCPUs (AMD EPYC).", "r²SCAN+rVV10 potentials and edges of a bulk crystal in our DFT code, 2 runs (4 to 5 atoms): 4 to 5 s each on 16 vCPUs (AMD EPYC, Intel Xeon).", "HSE06 band edges of a bulk crystal in our DFT code, 2 runs (4 to 5 atoms): 8 to 23 s each on 16 vCPUs (Intel Xeon).", "r²SCAN+rVV10 relaxation of a slab in our DFT code, 5 runs (72 to 197 atoms): 82 to 847 s each on 16 vCPUs (Intel Xeon).", "r²SCAN+rVV10 single point of a slab in our DFT code, 5 runs (72 to 197 atoms): 105 to 532 s each on 16 vCPUs (Intel Xeon)."]}